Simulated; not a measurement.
{"series": "Substitutional Cr at the 1/2⟨110⟩ edge dislocation in fcc elements", "what_changes": "the host", "about": "These values are gathered from the members' own records, and the series may have further members that aren't given here. A pair of members is compared in the methods that have both. The methods disagree on it if two put it in opposite orders, each by more than any stated margin, and it's otherwise too close to tell if one is within that margin. Signs are counted likewise. A percentage is null where the mean size is within the margin. Agreement between methods doesn't show that they're right.", "quantities": [{"quantity": "the binding energy at the best place found, in eV (positive for attraction)", "methods_and_checks": ["Plane-wave PAW DFT, on periodic arrays of dislocations 1 to 4 nm apart. PBEsol relaxed the structures, or RPBE those of Fe, Co and Ni, and the other methods are single points. This kind of calculation narrowly missed its check against measurements. r²SCAN gave 9 of 13 bindings within a factor of 1.5 (median error 18%), while H in Al, N in Fe, O in Ta and Ag in Al were 36 to 70% too weak. Differences between like cases had 13 of 16 signs right, but a median error of 53%, where 50% was allowed. That covers only the hosts Al, Fe, Ni, Cu, Ag, Ta and W."], "members": [{"member": "Al", "note": "Its record lists doubts.", "PBEsol": 0.09, "r²SCAN": -0.01, "RPBE": 0.03}, {"member": "Ni", "note": "Its record lists doubts.", "RPBE": 0.12}, {"member": "Cu", "PBEsol": 0.13, "RPBE": 0.12}, {"member": "Rh", "r²SCAN": 0.11, "RPBE": 0.12}, {"member": "Pd", "PBEsol": 0.09, "RPBE": 0.04}, {"member": "Ag", "note": "Its record lists doubts.", "PBEsol": 0.0, "r²SCAN": -0.01, "RPBE": -0.01}, {"member": "Ir"}, {"member": "Pt", "note": "Its record lists doubts.", "PBEsol": -0.02, "r²SCAN": -0.05, "RPBE": -0.02}, {"member": "Au", "note": "Its record lists doubts.", "PBEsol": 0.01, "r²SCAN": 0.0, "RPBE": 0.0}]}]}